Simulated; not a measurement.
{"formula": "Cs6Si2OS6", "space_group": "P2_1/c", "property": "relaxed structure and formation energy", "method": {"name": "r²SCAN+rVV10", "program": "dft"}, "notes": ["A learned potential took the relaxation's first steps, and DFT finished it. No distortion of lower symmetry was looked for, except any that an order of spins or orbitals brings, so the crystal may be unstable against one.", "The hull is built from a list of measured and predicted phases of these elements, in the same method. Most of those were relaxed by a learned potential and then loosely by DFT, which in a few left the potential's cell as it was.", "A label such as Cs1 counts that element's sites, in the structure's order.", "Our list of phases has no other structure of this formula, so none was compared.", "The gap in r²SCAN+rVV10 is typically 20 to 30% too narrow, by our tests."], "values": {"formation_energy_eV_per_atom": -1.594, "energy_above_hull_meV_per_atom": 0, "cohesive_energy_eV_per_atom": 3.97, "band_gap_eV": 3.54, "gap_is_direct": false, "least_direct_gap_eV": 3.56, "density_g_per_cm3": 3.68, "volume_Å3_per_atom": 31.93, "magnetic_order": "none", "dimensions_of_bonding": 3, "is_polar": false, "nearest_neighbours_Å": {"Si–O": 1.65, "Si–S": 2.13, "Cs–S": 3.38}, "neighbours": {"Cs1": "7 S (6 at 3.49 to 3.74 and 1 at 4.28 Å), 2 O at 3.87 and 4.01 Å, 2 Si at 3.87 and 3.95 Å and 3 Cs (1 at 3.97, 1 at 4.11 and 1 at 4.17 Å)", "Cs2": "6 S at 3.45 to 3.68 Å, 1 Si at 3.77 Å and 1 O at 3.82 Å", "Cs3": "6 S at 3.38 to 3.80 Å", "Si": "1 O at 1.65 Å and 3 S at 2.13 Å [SiOS₃ tetrahedron, angles 106 to 113°]", "O": "2 Si at 1.65 Å (180° apart) and 4 Cs (2 at 3.82 and 2 at 3.87 Å)", "S1": "1 Si at 2.13 Å and 7 Cs (6 at 3.48 to 3.80 and 1 at 4.28 Å)", "S2 and S3": "1 Si at 2.13 Å and 6 Cs at 3.38 to 3.74 Å"}, "shortest_distances_of_other_pairs_Å": {"Si–Si": 3.29}, "lowest_mixture_of_other_formulas": [{"formula": "Cs4SiS4", "space_group": "P-43n", "share_of_atoms": 0.8, "formation_energy_eV_per_atom": -1.413, "structure_is_by_analogy": true}, {"formula": "Cs2Si2O3S2", "space_group": "Cmc2_1", "share_of_atoms": 0.2, "formation_energy_eV_per_atom": -2.256, "structure_is_from": "our own calculations"}], "energy_above_that_mixture_meV_per_atom": -12}, "structure": {"cell": {"a": 9.161, "b": 12.497, "c": 8.968, "beta": 111.08}, "sites": [["Cs", "4e", 0.0543, 0.2213, 0.6998], ["Cs", "4e", 0.2685, 0.5602, 0.2687], ["Cs", "4e", 0.4951, 0.1719, 0.4957], ["Si", "4e", 0.1748, 0.5105, 0.6396], ["O", "2a", 0, 0, 0], ["S", "4e", 0.1566, 0.0176, 0.3664], ["S", "4e", 0.2508, 0.6692, 0.6217], ["S", "4e", 0.3176, 0.1079, 0.089]], "relaxed_in": "r²SCAN+rVV10", "before_relaxation": {"source": "a guess, made by putting other elements into another crystal's structure, and relaxing or resizing it with learned potentials", "space_group": "P2_1/c", "cell": {"a": 9.335, "b": 12.658, "c": 9.077, "beta": 112.14}, "sites": [["Cs", "4e", 0.0471, 0.2238, 0.7091], ["Cs", "4e", 0.2718, 0.5582, 0.2704], ["Cs", "4e", 0.4936, 0.175, 0.4927], ["Si", "4e", 0.1747, 0.51, 0.6381], ["O", "2a", 0, 0, 0], ["S", "4e", 0.1606, 0.0161, 0.3647], ["S", "4e", 0.2522, 0.6662, 0.6197], ["S", "4e", 0.3128, 0.1089, 0.0886]]}}, "notes_on_the_results": {"notes": ["Through its 1 O and 3 S, Si shares a corner with 1 Si (Si–O–Si 180°). That count leaves out Cs.", "The formation energy is relative to bcc Cs, diamond Si, O₂ molecules and orthorhombic S₈.", "No moments survive from a start with parallel spins.", "The band gap is indirect, from the zone-boundary point k = (0.5, 0, 0) to Γ. The least direct gap lies at Γ. Here k is in the reciprocal axes of the conventional cell."], "on_the_method": {"known_error": "On compounds with a large volume per atom in our tests, it missed measured formation enthalpies by 0.06 eV per atom and volumes by 1.7% on average. Its competing phases and elements may have used any of our builds. Put on one zero, their energies agreed within 0.13 meV per atom in nine of ten, but about one magnetic run in fifty ended in another state."}}, "run_times": {"relaxation_and_ground_state": ["The learned potential PET-MAD, first guess at the structure, which DFT may not use (30 atoms): 13 s on 4 vCPUs (AMD EPYC).", "r²SCAN+rVV10 single point, 2 runs (30 atoms): 14 s (12 k-points, spin-polarised) and 26 s (48 k-points) on 16 vCPUs (Intel Xeon).", "r²SCAN+rVV10 relaxation (30 atoms, 12 k-points, 5 steps): 21 s on 16 vCPUs (Intel Xeon).", "r²SCAN+rVV10 single point with band energies, 2 runs (30 atoms, 12 k-points): 39 s (bands at 11 k-points) and 67 s (bands at 55 k-points) on 16 vCPUs (Intel Xeon).", "Together these used 45 vCPU-minutes."]}}